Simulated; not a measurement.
{"material": "P6/mmm MgB₂(10-10) on I4₁/a BaAu₂O₄(112)", "family": "metals on semiconductors and insulators", "design": {"substrate": "BaAu2O4", "film": "MgB2", "fit": 1}, "method": "One abrupt interface between two stoichiometric slabs in vacuum, at 0 K, with the film strained to the substrate. Indices are on the axes of each space group's standard setting. Each crystal was relaxed beforehand in r²SCAN+rVV10 in VASP. The learned potential PET-MAD ranked its faces and endings, and with D3 chose the arrangement, and but for magnetic metals and some other magnets set the film's thinning and inner displacements and each slab's far face, which DFT holds as they are. r²SCAN+rVV10 in our DFT code (PAW, 480 eV, dipole correction) relaxed up to 6 Å on each side of the interface, and the same atoms of each slab alone, for up to three pairs of endings. The values are those of the pair with the highest work of separation less the cost of its two cuts, which is the potential's less what the bare slabs gain in DFT. That pair's bare substrate is then looked up in a table, made once beforehand, of the slabs that this library's calculations relaxed for the same cut of that face. The lowest in the same cell and on the same k-mesh is taken, unless one on another mesh, or in a smaller cell that tiles this one, is clearly lower. Any with more paired anions is passed over. The table's slab is run as it stands, in this cell and on this k-mesh, and here it's 0.37 J/m² lower than the search's own. So the work of separation, the substrate's bare levels and the dipole are that slab's. The bare film is the search's own, and may not be its lowest. The field that carries the joined cell's band edges to the interface is still fitted with the search's own slab. Band edges are those of the unstrained bulk crystals in HSE06, plus any spin–orbit shift, lined up by the atoms' potentials in each slab's middle, and followed to the interface along any field there. The spin–orbit shifts of BaAu₂O₄ are from r²SCAN in VASP.", "check_against_measurements": {"summary": "The barriers were compared with published measurements on 249 pairs, whatever face was measured and with a pair's two barriers related by its measured gap, and were 0.45 eV off for electrons and 0.53 for holes (root mean square), with the largest misses on wide gaps. Their differences between two substrates under one metal beat predicting none, though for electrons only narrowly without the gaps of over 5 eV, but those between two metals on one substrate didn't: they were 0.44 eV off against 0.38, though 70% of those measured at 0.2 eV or more had the right sign. The works were compared with those of 62 pairs, mostly from liquid drops on ceramics or glass and then raised by 28% (the median by which the solid metals' calculated surface energies exceed their liquids' measured surface tensions), and were 0.76 J/m² too high on average, most of all on nitrides, SiC and diamond, and their differences were worse than predicting none (1.04 against 0.54 J/m²). The dipole is unchecked. Where two metals' barriers were calculated to differ by 0.65 eV or more, the measured difference was typically a third of that, so a ranking of metals is the calculation's, and may not hold in real contacts. The 25 electron barriers that were calculated at 0.6 eV or less, with 1.5 eV or more for holes, were 0.5 eV too low on average. About a fifth of the library was added after this comparison: most of its magnets, ordered alloys and semimetals, every crystal of over 24 atoms, and those with Pr, Nd or a noble gas. Eleven electron barriers with those metals, seven of them Cr's, were then 0.77 eV off, or 0.43 without Cr on BN, which was 2.2 eV too low. Three more were stopped unfinished.", "properties": {"electron barrier": {"bar": "missed, with an error in a change of substrate of 0.63 eV, against a bar of 0.40 and 1.31 for predicting no change", "least_change_taken_as_resolved": "0.65 eV"}, "hole barrier": {"bar": "missed, with an error in a change of substrate of 0.80 eV, against a bar of 0.40 and 1.71 for predicting no change", "least_change_taken_as_resolved": "0.8 eV"}}, "failed": {"a barrier's change between two metals on one substrate": "an error of 0.44 eV, against a bar of 0.40 and 0.38 for predicting no change", "work of separation": "an error in a change of 1.04 J/m², against a bar of 0.45 and 0.54 for predicting no change"}}, "known_limit": "Against measurements of liquid metals on crystals with a gap, this method's works of separation did worse than predicting no change. They are those of ideal, clean faces, and can be many times the measured ones, above all on diamond, SiC and nitrides. Our DFT code often warns that a k-mesh, which is shifted off Γ, lacks the crystal's symmetry. For 107 bulk crystals with that warning, the HSE06 gaps were within 0.1 eV of VASP's. Its effect on the slabs is untested.", "warnings": ["Nothing tests how far the two crystals would react in time, or whether this interface could be grown. Other faces, endings or oxygen contents can give very different values."], "caution": "Some of these results are doubtful; see the notes after them.", "substrate": {"formula": "BaAu2O4", "space_group": "I4_1/a", "lattice_lengths_A": [6.426, 6.426, 10.284], "face": "(112)", "cells_in_the_ending": 1, "outer_planes_before_relaxing": "AuO, O at 0.6 Å, O at 1.0 Å, Ba₂Au₂O₂ at 1.7 Å (the cut goes through a plane of Au₂O₂, and leaves it partly filled, with AuO)", "on_the_relaxed_bare_face": "each element's outermost atom lies at a depth of 0.0 Å for O, 0.6 Å for Au and 1.7 Å for Ba", "hse06_gap_eV": 3.0, "r2scan_rvv10_gap_without_spin_orbit_coupling_eV": 1.83, "spin_orbit_coupling_included": true, "bare_ionisation_energy_eV": 7.0, "bare_electron_affinity_eV": 3.99}, "film": {"formula": "MgB2", "space_group": "P6/mmm", "lattice_lengths_A": [3.068, 3.068, 3.491], "face": "(10-10)", "cells_in_the_ending": 1, "outer_planes_before_relaxing": "Mg, B at 0.9 Å, B at 1.8 Å, Mg at 2.7 Å", "on_the_relaxed_bare_face": "each element's outermost atom lies at a depth of 0.0 Å for Mg and 1.0 Å for B", "note": "The lattice lengths are the unstrained crystal's, and the bare levels the strained film's.", "bare_work_function_eV": 3.8}, "fit": "6 cells of MgB₂(10-10) on 1 of BaAu₂O₄(112), with [0001] along [11-1], in 62.4 Å² and 174 atoms; the film is strained by −1.2% and −1.7% in the plane and +0.1% along its normal", "values": {"electron_barrier_eV": 1.16, "hole_barrier_eV": 1.84, "work_of_separation_J_per_m2": 4.23, "shortest_distance_across_A": 1.39, "interface_dipole_eV": -1.36}, "standard_errors": {"electron_barrier_eV": 0.15, "hole_barrier_eV": 0.15, "work_of_separation_J_per_m2": 0.15, "shortest_distance_across_A": 0.06, "interface_dipole_eV": 0.29}, "definitions": {"electron_barrier_eV": "The substrate's conduction edge less the Fermi level.", "hole_barrier_eV": "The Fermi level less the substrate's valence edge.", "work_of_separation_J_per_m2": "The energy to part the interface into two relaxed slabs, with the film still strained.", "shortest_distance_across_A": "The shortest distance between an atom of the substrate and one of the film.", "interface_dipole_eV": "How far joining raises the film's levels against the substrate's, from where a common vacuum level puts them.", "standard_errors": "Rough allowances for tied endings or joined cells, a field in a slab, charge in r²SCAN's bands or a semimetal's gap on the k-mesh. They aren't statistical, and leave out the method's own error."}, "search": ["the learned potential PET-MAD, with D3's dispersion, relaxed 32 placings of 2 pairs of endings, and has a work of separation of 4.58 J/m² for this one, against its own bare slabs", "BaAu₂O₄ ends, before relaxing and in one cell of its face, in AuO, O at 0.6 Å, O at 1.0 Å, Ba₂Au₂O₂ at 1.7 Å (the cut goes through a plane of Au₂O₂, and leaves it partly filled, with AuO)", "MgB₂ ends, before relaxing and in one cell of its face, in Mg, B at 0.9 Å, B at 1.8 Å, Mg at 2.7 Å"], "other_endings": ["with MgB₂ ending in B, B at 0.9 Å, Mg at 1.8 Å, B at 2.7 Å, the search's own cells rank 0.29 J/m² behind in the same DFT, and that pair was taken no further", "another pair of endings ties with the first, in this ranking or in the potential's alone, so its values could have come first"], "bonding": "shortest distance across 1.39 Å (B–O, the film's atom first); contacts within 1.17 times their covalent radii and 0.7 Å of both atoms' shortest: B–O 3.2 per nm² at 1.39–1.43 Å, Mg–O 11.2 per nm² at 1.95–2.09 Å, B–Au 1.6 per nm² at 2.18 Å, Mg–Au 6.4 per nm² at 2.58–2.70 Å", "structure": {"cell_A": [[6.862, 0.0, 0.0], [0.0, 9.087, 0.0], [0.0, 0.0, 48.0]], "symbols": "Au O O O O Ba Ba Au Au O O O O Au Au O O O O Ba Ba Au Au O O O O Au Au O O O O Ba Ba Au Au O O O O Au Au O O O O Ba Ba Au Au O O O O Au Au O O O O Ba Ba Au Au O O O O Au Au O O O O Ba Ba Au Au O O O O Au B B Mg B B Mg B B Mg B B Mg B B Mg B B Mg B B Mg B B Mg B B Mg B B Mg B B Mg B B Mg B B Mg B B Mg B B Mg B B Mg B B Mg B B Mg B B Mg B B Mg B B Mg B B Mg B B Mg B B Mg B B Mg B B Mg B B Mg B B Mg B B Mg B B Mg", "substrate_atoms": 84, "positions_from_the_learned_potential_A": [[1.65, 5.75, 7.91], [6.17, 2.38, 8.13], [0.05, 6.76, 7.34], [1.97, 8.83, 8.08], [5.02, 2.08, 8.86], [1.94, 2.26, 8.86], [5.51, 4.83, 8.89], [0.18, 8.19, 8.74], [3.59, 8.09, 8.96], [2.95, 4.79, 9.13], [5.4, 7.43, 9.6], [0.33, 0.56, 10.13], [0.76, 3.97, 10.63], [5.38, 1.22, 10.66], [1.96, 5.58, 10.74], [3.03, 7.26, 10.8], [3.5, 1.8, 11.15], [5.12, 4.17, 11.63], [0.97, 6.39, 12.28], [5.16, 6.83, 12.36], [1.71, 0.01, 12.36], [3.4, 3.42, 12.35], [6.82, 3.4, 12.37], [5.81, 0.39, 12.46], [1.69, 2.66, 13.1], [3.3, 5.09, 13.47], [3.81, 8.54, 14.05], [1.48, 5.68, 14.08], [4.91, 1.14, 14.08], [6.01, 2.82, 14.11], [6.52, 6.27, 14.69], [1.26, 8.7, 15.05], [3.98, 1.89, 15.69], [1.27, 2.27, 15.78], [4.7, 4.54, 15.78], [6.41, 7.95, 15.78], [2.98, 7.95, 15.78], [1.99, 4.93, 15.87], [4.7, 7.2, 16.51], [6.31, 0.55, 16.88], [6.82, 4.0, 17.46], [4.49, 1.14, 17.48], [1.06, 5.68, 17.48], [2.16, 7.36, 17.51], [2.67, 1.73, 18.09], [4.27, 4.16, 18.46], [0.12, 6.43, 19.1], [4.28, 6.82, 19.19], [0.84, -0.0, 19.19], [2.56, 3.41, 19.19], [5.99, 3.41, 19.19], [5.0, 0.39, 19.28], [0.85, 2.66, 19.91], [2.45, 5.09, 20.28], [2.96, 8.54, 20.86], [0.63, 5.68, 20.89], [4.06, 1.14, 20.89], [5.16, 2.82, 20.92], [5.68, 6.27, 21.5], [0.42, 8.7, 21.86], [3.17, 1.77, 22.64], [0.44, 2.36, 22.63], [3.82, 4.48, 22.53], [5.58, 7.94, 22.55], [2.14, 7.95, 22.57], [1.12, 5.0, 22.71], [3.87, 7.18, 23.24], [5.51, 0.56, 23.61], [5.84, 4.17, 24.13], [3.72, 0.95, 24.41], [0.16, 5.74, 24.31], [1.37, 7.37, 24.33], [1.95, 1.31, 25.16], [3.01, 4.24, 25.14], [6.26, 6.44, 26.11], [3.48, 6.68, 25.72], [6.77, 9.02, 25.69], [1.24, 3.71, 25.95], [4.68, 3.43, 25.96], [4.24, 0.1, 26.27], [6.43, 2.75, 26.75], [2.93, 4.87, 28.24], [1.71, 7.57, 28.19], [2.39, 1.65, 27.31], [5.84, 3.2, 40.66], [5.84, 1.68, 40.17], [4.12, 3.2, 39.13], [5.84, 1.69, 38.3], [5.84, 0.17, 37.44], [4.12, 1.69, 36.53], [5.84, 3.2, 35.68], [5.84, 1.69, 34.79], [4.12, 3.2, 33.91], [5.84, 1.69, 33.02], [5.83, 0.18, 32.18], [4.08, 1.69, 31.27], [5.83, 3.21, 30.32], [5.81, 1.68, 29.68], [4.37, 0.19, 28.26], [2.41, 3.2, 40.66], [2.41, 1.68, 40.17], [0.69, 3.2, 39.13], [2.41, 1.69, 38.3], [2.41, 0.17, 37.44], [0.69, 1.69, 36.53], [2.41, 3.2, 35.68], [2.41, 1.69, 34.79], [0.69, 3.2, 33.91], [2.41, 1.68, 33.01], [2.42, 0.17, 32.12], [0.72, 1.69, 31.28], [2.39, 3.19, 30.33], [2.43, 1.68, 29.47], [0.68, 0.12, 28.77], [5.84, 6.23, 40.66], [5.84, 4.71, 40.17], [4.12, 6.23, 39.13], [5.84, 4.72, 38.3], [5.84, 3.2, 37.44], [4.12, 4.72, 36.53], [5.84, 6.23, 35.68], [5.84, 4.71, 34.79], [4.12, 6.23, 33.91], [5.85, 4.72, 33.02], [5.84, 3.19, 32.18], [4.15, 4.71, 31.34], [5.88, 6.24, 30.36], [5.91, 4.74, 29.6], [4.2, 3.3, 28.5], [2.41, 6.23, 40.66], [2.41, 4.71, 40.17], [0.69, 6.23, 39.13], [2.41, 4.72, 38.3], [2.41, 3.2, 37.44], [0.69, 4.72, 36.53], [2.41, 6.23, 35.68], [2.41, 4.71, 34.79], [0.69, 6.23, 33.91], [2.4, 4.71, 33.04], [2.39, 3.2, 32.12], [0.7, 4.73, 31.27], [2.42, 6.22, 30.46], [2.46, 4.75, 29.57], [0.44, 3.13, 28.46], [5.84, 0.17, 40.66], [5.84, 7.74, 40.17], [4.12, 0.17, 39.13], [5.84, 7.74, 38.3], [5.84, 6.23, 37.44], [4.12, 7.74, 36.53], [5.84, 0.17, 35.68], [5.84, 7.74, 34.79], [4.12, 0.17, 33.91], [5.83, 7.75, 33.02], [5.86, 6.24, 32.17], [4.11, 7.75, 31.29], [5.8, 0.17, 30.36], [5.74, 7.76, 29.57], [4.21, 6.23, 28.8], [2.41, 0.17, 40.66], [2.41, 7.74, 40.17], [0.69, 0.17, 39.13], [2.41, 7.74, 38.3], [2.41, 6.23, 37.44], [0.69, 7.74, 36.53], [2.41, 0.17, 35.68], [2.41, 7.74, 34.79], [0.69, 0.17, 33.91], [2.41, 7.75, 33.04], [2.42, 6.23, 32.17], [0.68, 7.73, 31.33], [2.41, 0.15, 30.33], [2.28, 7.66, 29.52], [0.24, 6.17, 27.87]], "relaxed_positions_A": [[1.65, 5.75, 7.91], [6.17, 2.38, 8.13], [0.05, 6.76, 7.34], [1.97, 8.83, 8.08], [5.02, 2.08, 8.86], [1.94, 2.26, 8.86], [5.51, 4.83, 8.89], [0.18, 8.19, 8.74], [3.59, 8.09, 8.96], [2.95, 4.79, 9.13], [5.4, 7.43, 9.6], [0.33, 0.56, 10.13], [0.76, 3.97, 10.63], [5.38, 1.22, 10.66], [1.96, 5.58, 10.74], [3.03, 7.26, 10.8], [3.5, 1.8, 11.15], [5.12, 4.17, 11.63], [0.97, 6.39, 12.28], [5.16, 6.83, 12.36], [1.71, 0.01, 12.36], [3.4, 3.42, 12.35], [6.82, 3.4, 12.37], [5.81, 0.39, 12.46], [1.69, 2.66, 13.1], [3.3, 5.09, 13.47], [3.81, 8.54, 14.05], [1.48, 5.68, 14.08], [4.91, 1.14, 14.08], [6.01, 2.82, 14.11], [6.52, 6.27, 14.69], [1.26, 8.7, 15.05], [3.98, 1.89, 15.69], [1.27, 2.27, 15.78], [4.7, 4.54, 15.78], [6.41, 7.95, 15.78], [2.98, 7.95, 15.78], [1.99, 4.93, 15.87], [4.7, 7.2, 16.51], [6.31, 0.55, 16.88], [6.82, 4.0, 17.46], [4.49, 1.14, 17.48], [1.06, 5.68, 17.48], [2.16, 7.36, 17.51], [2.67, 1.73, 18.09], [4.27, 4.16, 18.46], [0.12, 6.43, 19.1], [4.28, 6.82, 19.19], [0.84, 0.0, 19.19], [2.56, 3.41, 19.19], [5.99, 3.41, 19.19], [5.0, 0.39, 19.28], [0.85, 2.66, 19.91], [2.45, 5.09, 20.28], [2.96, 8.54, 20.86], [0.63, 5.68, 20.89], [4.06, 1.14, 20.89], [5.16, 2.82, 20.92], [5.68, 6.27, 21.5], [0.42, 8.7, 21.86], [3.16, 1.79, 22.61], [0.46, 2.38, 22.62], [3.82, 4.48, 22.56], [5.58, 7.95, 22.54], [2.14, 7.95, 22.57], [1.13, 5.0, 22.7], [3.87, 7.19, 23.23], [5.5, 0.59, 23.55], [5.86, 4.16, 24.12], [3.73, 0.98, 24.4], [0.16, 5.74, 24.29], [1.37, 7.37, 24.32], [1.98, 1.35, 25.19], [3.08, 4.29, 25.21], [6.24, 6.48, 26.05], [3.49, 6.74, 25.71], [6.77, 9.08, 25.62], [1.3, 3.74, 25.97], [4.75, 3.46, 26.01], [4.25, 0.13, 26.25], [6.5, 2.75, 26.72], [2.88, 4.81, 28.33], [1.7, 7.5, 28.27], [2.37, 1.59, 27.36], [5.82, 3.17, 40.77], [5.82, 1.66, 40.28], [4.1, 3.17, 39.24], [5.82, 1.66, 38.41], [5.82, 0.14, 37.55], [4.1, 1.66, 36.64], [5.82, 3.17, 35.79], [5.82, 1.66, 34.9], [4.1, 3.17, 34.02], [5.82, 1.66, 33.09], [5.82, 0.15, 32.28], [4.07, 1.65, 31.34], [5.81, 3.19, 30.34], [5.79, 1.66, 29.75], [4.37, 0.17, 28.26], [2.38, 3.17, 40.77], [2.39, 1.66, 40.28], [0.67, 3.17, 39.24], [2.39, 1.66, 38.41], [2.39, 0.14, 37.55], [0.67, 1.66, 36.64], [2.39, 3.17, 35.79], [2.39, 1.66, 34.9], [0.67, 3.17, 34.02], [2.39, 1.65, 33.14], [2.39, 0.13, 32.2], [0.67, 1.66, 31.37], [2.38, 3.15, 30.46], [2.4, 1.64, 29.54], [0.68, 0.08, 28.79], [5.82, 6.2, 40.77], [5.82, 4.68, 40.28], [4.1, 6.2, 39.24], [5.82, 4.69, 38.41], [5.82, 3.17, 37.55], [4.1, 4.69, 36.64], [5.82, 6.2, 35.79], [5.82, 4.68, 34.9], [4.1, 6.2, 34.02], [5.84, 4.69, 33.09], [5.81, 3.17, 32.29], [4.15, 4.67, 31.41], [5.85, 6.22, 30.44], [5.9, 4.73, 29.64], [4.17, 3.25, 28.51], [2.38, 6.2, 40.77], [2.39, 4.68, 40.28], [0.67, 6.2, 39.24], [2.39, 4.69, 38.41], [2.39, 3.17, 37.55], [0.67, 4.69, 36.64], [2.39, 6.2, 35.79], [2.39, 4.68, 34.9], [0.67, 6.2, 34.02], [2.39, 4.67, 33.16], [2.37, 3.17, 32.2], [0.68, 4.7, 31.32], [2.43, 6.19, 30.57], [2.47, 4.72, 29.66], [0.44, 3.12, 28.47], [5.82, 0.14, 40.77], [5.82, 7.71, 40.28], [4.1, 0.14, 39.24], [5.82, 7.71, 38.41], [5.82, 6.2, 37.55], [4.1, 7.72, 36.64], [5.82, 0.14, 35.79], [5.82, 7.71, 34.9], [4.1, 0.14, 34.02], [5.81, 7.72, 33.1], [5.84, 6.21, 32.26], [4.09, 7.73, 31.36], [5.78, 0.15, 30.41], [5.7, 7.73, 29.63], [4.19, 6.2, 28.81], [2.38, 0.14, 40.77], [2.39, 7.71, 40.28], [0.67, 0.14, 39.24], [2.39, 7.71, 38.41], [2.39, 6.2, 37.55], [0.67, 7.72, 36.64], [2.39, 0.14, 35.79], [2.39, 7.71, 34.9], [0.67, 0.14, 34.02], [2.38, 7.72, 33.17], [2.42, 6.21, 32.25], [0.64, 7.71, 31.4], [2.34, 0.11, 30.45], [2.22, 7.6, 29.6], [0.2, 6.12, 27.78]], "largest_force_eV_per_A": 0.017}, "notes_on_the_results": {"warnings": ["The slab of BaAu₂O₄ carries a field, by which its levels are put 0.36 eV lower at the interface than in its middle. The values are less sure for that.", "Alone, the slab of BaAu₂O₄ has states deep in its gap, as a face that isn't fully reconstructed does. Its bare levels, the dipole and the work may therefore be far from a real surface's, and so may the line-up where the crystals hardly bond.", "The joined cell has rearranged, moving an atom of O in BaAu₂O₄ by 1.8 Å, and another search could end elsewhere.", "The crystals have begun to react or mix, and the values include that. These atoms have lost at least half of their shortest bonds to their own crystal, and are bonded to the other: 1 Au of BaAu₂O₄ (from O to Mg), 1 O of BaAu₂O₄ (from Au to Mg), 2 O of BaAu₂O₄ (from Au to B) and 1 Au of BaAu₂O₄ (from O to B).", "Alone, the slab of BaAu₂O₄ has rearranged, moving an atom of O by 3.3 Å. Its bare levels are that slab's, and the work is measured against it.", "The method joins the film to the table's slab again only where under 0.5 J/m² of work is left, so this joined cell is the search's own, and may not be the lowest. A lower one would have a higher work, and could have another line-up and dipole.", "The comparison with measurements had each search's own bare slabs and joined cell, so it doesn't test a work that is found this way."]}, "run_times": ["structure search with the learned potential PET-MAD and D3 (174 atoms): 532 s on 16 vCPUs (AMD EPYC).", "r²SCAN+rVV10 potentials and edges of a bulk crystal in our DFT code (14 atoms): 7 s on 16 vCPUs (AMD EPYC).", "HSE06 band edges of a bulk crystal in our DFT code (14 atoms): 18 s on 16 vCPUs (Intel Xeon).", "r²SCAN+rVV10 relaxation of a slab in our DFT code, 5 runs (84 to 174 atoms): 39 to 649 s each on 16 vCPUs (AMD EPYC, Intel Xeon).", "r²SCAN+rVV10 single point of a slab in our DFT code, 5 runs (84 to 174 atoms): 31 to 1,222 s each on 16 vCPUs (AMD EPYC, Intel Xeon).", "r²SCAN+rVV10 single point of the table's slab in our DFT code (84 atoms): 304 s on 16 vCPUs (Intel Xeon).", "HSE06 band edges of BaAu₂O₄, at listed points and over the zone, in our DFT code (14 atoms): 23 s on 16 vCPUs (Intel Xeon)."]}